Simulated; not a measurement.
{"formula": "KCuCm2Se4", "space_group": "Cmcm", "property": "orbital make-up of the electronic states", "method": {"name": "r²SCAN+rVV10, with Löwdin's projections of the states", "program": "our DFT code", "known_error": "In our tests on 61 crystals, our DFT code and VASP agreed within 0.05 eV on a centre and 1 point on a share nine times in ten, but another choice of orbitals often changes a share by 10 to 60% of itself, and typically moves a centre by 0.1 eV, or by 0.3 for an early metal's d and 0.7 for a metal's p."}, "notes": ["Our DFT code projects the states on free atoms' orbitals, made orthogonal by Löwdin's method, and our own script averages over energy, so counts and shares are approximate.", "A shell's centre is the mean energy of the middle 80% of its filled states, over all its element's atoms, and its marks are the means around their 10% and 90% points. Its count includes its share of the bonds, so a formally empty shell has one too.", "Energies are from the valence-band top, and states are counted down to −12 eV, or −17 for K 3p, Cm 6d and Se 4p. A shell may have gaps between its marks, so its centre is a mean and needn't be a level. Weight in a distant band can pull a mark far out, and the centre too.", "In reality the 5f states of Cm are much changed by spin–orbit coupling and by correlation, which are left out, so their figures are only a rough guide.", "The shares of the highest filled and the lowest empty state are means over any states that are degenerate with them. Those within 0.3 eV can differ, since a flatter band nearby can outweigh that state.", "The rest of the states lies in shells that aren't named, such as most elements' outer s, or in no orbital, as between the atoms. Most metals' empty p shells aren't projected on, so their neighbours' counts and shares take in part of that weight.", "The d shell of Cm is wide enough to take in part of the neighbours' states, so its weight in the filled states can be too high.", "These states are calculated without spin–orbit coupling, which would split Se 4p.", "The remaining notes are on the crystal's structure and ground state.", "Nearly all the compounds of Cm from which the hull is built are copies of like elements' compounds, so a missing competing phase is likelier than usual.", "The gap in r²SCAN+rVV10 is typically 20 to 30% too narrow, by our tests.", "r²SCAN+rVV10 can choose the wrong magnetic order, or give one to a crystal that really has none."], "values": {"filled_shells": {"K 3p": {"electrons_per_atom": 6.0, "centre_eV": -13.69, "lower_mark_eV": -13.8, "upper_mark_eV": -13.2}, "Cu 3d": {"electrons_per_atom": 9.7, "centre_eV": -1.77, "lower_mark_eV": -3.2, "upper_mark_eV": -0.6}, "Cm 6d": {"electrons_per_atom": 2.0, "centre_eV": null, "lower_mark_eV": null, "upper_mark_eV": -1.3}, "Cm 5f": {"electrons_per_atom": 7.2, "centre_eV": -3.09, "lower_mark_eV": -3.5, "upper_mark_eV": -2.4}, "Se 4p": {"electrons_per_atom": 4.7, "centre_eV": -2.61, "lower_mark_eV": -4.2, "upper_mark_eV": -0.9}}, "shares_within_0.3_eV_of_the_valence_band_top_percent": {"Se 4p": 50, "Cu 3d": 37, "Cm 5f": 7, "Cm 6d": 4, "the rest": 3}, "shares_within_0.3_eV_of_the_conduction_band_bottom_percent": {"Cm 6d": 70, "Cm 5f": 13, "Se 4p": 9, "Cu 3d": 1, "the rest": 7}, "shares_of_the_highest_filled_state_percent": {"Se 4p": 51, "Cu 3d": 37, "Cm 5f": 8, "Cm 6d": 2, "the rest": 1}, "shares_of_the_lowest_empty_state_percent": {"Cm 6d": 76, "Se 4p": 9, "Cm 5f": 4, "Cu 3d": 3, "the rest": 8}}, "structure": {"cell": {"a": 4.144, "b": 14.106, "c": 14.38}, "sites": [["K", "4c", 0, 0.1101, 0.25], ["Cu", "4c", 0, 0.8401, 0.25], ["Cm", "8f", 0, 0.3653, 0.0637], ["Se", "4a", 0, 0, 0], ["Se", "4c", 0, 0.4351, 0.25], ["Se", "8f", 0, 0.2666, 0.6154]], "relaxed_in": "r²SCAN+rVV10", "starting_structure": "a guess, made by putting other elements into another crystal's structure, with its cell estimated from like compounds, by learned potentials and a fit to DFT's volumes"}, "ground_state": {"method": "r²SCAN+rVV10", "program": "our DFT code", "energy_above_hull_meV_per_atom": 0, "magnetic_order": "antiferromagnetic"}, "notes_on_the_results": {"notes": ["Part of Cm 6d lies far down, among the s bands, which pull its lower mark down to −12.6 eV, and can pull its centre too, which comes out at −3.90 eV, so neither is given as a value.", "The highest energy at which K 3p holds most of the states is −13.54 eV, and the next band begins 0.10 eV above that."]}, "run_times": {"this_property": ["Our DFT code, r²SCAN+rVV10 single point with density of states (16 atoms, 147 k-points, 784-point k-mesh for the density of states, spin-polarised): 8.2 min on 16 vCPUs (Intel Xeon)."]}}